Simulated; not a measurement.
{"formula": "Sr2(Se2O5)(SeO3)", "space_group": "P-1", "property": "dielectric response", "method": {"name": "r²SCAN perturbation theory, at 0 K", "program": "dft", "known_error": "In our tests against measurements, in r²SCAN, electronic permittivities of main-group and closed-shell compounds were typically 4% too high (65 crystals), and static ones under 20 were 4% off (85, mostly measured at room temperature)."}, "notes": ["The indices and the reflectance, at normal incidence, hold well below the gap and above the vibrations, and the polarisability is by Clausius and Mossotti's relation. A single permittivity is a mean over directions, and the single index and the reflectance follow from the mean electronic permittivity. The principal indices are listed lowest first, and the birefringence is their spread.", "Tensors have x along a and y in the plane of a and b, and a Born tensor is that of the atom at its site's listed position, with a row for each direction of the field. An element's sites are numbered in the structure's order.", "The listed frequencies are harmonic, at Γ and transverse, with each degenerate set given once. Stability away from Γ wasn't calculated.", "The remaining notes are on the crystal's structure and ground state.", "The gap in r²SCAN is typically 20 to 30% too narrow, by our tests."], "structure": {"cell": {"a": 5.728, "b": 8.623, "c": 9.164, "alpha": 93.7, "beta": 96.01, "gamma": 99.6}, "sites": [["Sr", "2i", 0.198, 0.329, 0.0341], ["Sr", "2i", 0.26, 0.5448, 0.6506], ["Se", "2i", 0.2006, 0.1726, 0.4141], ["Se", "2i", 0.2916, 0.9415, 0.8188], ["Se", "2i", 0.3341, 0.6853, 0.2425], ["O", "2i", 0.0251, 0.9737, 0.694], ["O", "2i", 0.043, 0.3055, 0.4743], ["O", "2i", 0.0595, 0.5757, 0.1817], ["O", "2i", 0.2004, 0.7576, 0.8633], ["O", "2i", 0.2598, 0.0606, 0.9601], ["O", "2i", 0.3463, 0.259, 0.2833], ["O", "2i", 0.41, 0.6264, 0.4103], ["O", "2i", 0.4939, 0.417, 0.8565]], "relaxed_in": "r²SCAN", "starting_structure": "a guess, made by putting other elements into another crystal's structure, and relaxing or resizing it with learned potentials"}, "values": {"static_permittivity": 8.13, "electronic_permittivity": 2.99, "ionic_permittivity": 5.14, "refractive_index": 1.73, "principal_refractive_indices": [1.661, 1.693, 1.826], "birefringence": 0.165, "reflectance_below_the_gap": 0.071, "electronic_polarisability_Å3_per_formula_unit": 21.0, "static_permittivity_tensor": [[8.75, 2.16, 1.99], [2.16, 7.37, 2.01], [1.99, 2.01, 8.26]], "electronic_permittivity_tensor": [[3.0, 0.12, 0.17], [0.12, 2.87, 0.19], [0.17, 0.19, 3.09]], "born_charges_e": [{"site": "Sr1", "mean": 2.62, "tensor": [[2.3, 0.05, -0.08], [0, 2.68, -0.06], [-0.2, 0.17, 2.87]]}, {"site": "Sr2", "mean": 2.56, "tensor": [[2.79, -0.04, -0.06], [-0.07, 2.59, 0.1], [-0.11, 0.16, 2.28]]}, {"site": "Se1", "mean": 2.68, "tensor": [[2.8, 1.19, -0.36], [0.48, 2.62, 0.51], [-0.15, 1.1, 2.64]]}, {"site": "Se2", "mean": 2.61, "tensor": [[2.32, -0.37, 1.05], [0.22, 2.6, 0.78], [0.79, 0.1, 2.91]]}, {"site": "Se3", "mean": 2.42, "tensor": [[2.74, 0.05, 0.32], [-0.01, 1.51, 0.13], [0.2, 0.01, 3.02]]}, {"site": "O1", "mean": -1.8, "tensor": [[-2.17, -0.45, -1.21], [-0.82, -1.24, -0.63], [-1.59, -0.29, -2.0]]}, {"site": "O2", "mean": -1.49, "tensor": [[-1.53, 0.51, 0.06], [0.63, -1.7, -0.31], [0.57, -0.88, -1.22]]}, {"site": "O3", "mean": -1.72, "tensor": [[-2.27, -0.84, -0.51], [-0.26, -1.42, -0.07], [-0.45, -0.3, -1.47]]}, {"site": "O4", "mean": -1.46, "tensor": [[-1.12, 0.21, 0.04], [-0.47, -2.13, 0.26], [0.21, 0.2, -1.14]]}, {"site": "O5", "mean": -1.51, "tensor": [[-0.93, -0.03, -0.27], [0.46, -1.73, -1.1], [0.4, -0.81, -1.88]]}, {"site": "O6", "mean": -1.57, "tensor": [[-1.72, -0.77, 0.89], [-0.26, -1.29, 0.38], [0.16, 0.34, -1.69]]}, {"site": "O7", "mean": -1.66, "tensor": [[-1.29, 0.05, -0.36], [0.03, -1.08, 0.02], [-0.43, 0.6, -2.61]]}, {"site": "O8", "mean": -1.68, "tensor": [[-1.93, 0.44, 0.5], [0.09, -1.41, 0], [0.6, -0.4, -1.7]]}], "infrared_active_frequencies_cm-1": [38, 55, 82, 103, 109, 122, 127, 140, 146, 149, 165, 172, 185, 188, 191, 202, 214, 231, 242, 300, 326, 354, 376, 390, 406, 421, 457, 466, 540, 685, 738, 785, 808, 821, 842, 901], "permittivity_that_each_adds": [1.08, 0.32, 0.08, 0.12, 0.01, 0.12, 0.1, 0.25, 0.4, 0.1, 0.22, 0.1, 0.31, 0.04, 0.32, 0.05, 0.09, 0.14, 0.0, 0.19, 0.0, 0.06, 0.03, 0.03, 0.09, 0.06, 0.1, 0.12, 0.2, 0.11, 0.09, 0.09, 0.05, 0.01, 0.03, 0.03], "other_optical_frequencies_cm-1": [48, 69, 91, 95, 100, 104, 115, 118, 122, 130, 131, 149, 154, 161, 168, 179, 188, 196, 206, 220, 231, 246, 311, 326, 360, 377, 392, 410, 416, 454, 476, 548, 705, 756, 796, 806, 828, 854, 893], "highest_polar_longitudinal_frequency_cm-1": 921}, "ground_state": {"method": "r²SCAN", "program": "dft", "energy_above_hull_meV_per_atom": 3, "magnetic_order": "none"}, "notes_on_the_results": {"notes": ["Of the 5.14 that the ions add to the mean permittivity, 1.08 comes from the vibration at 38 cm⁻¹ (kinetic energy 50% Se and 43% O). The polar vibrations' mean frequency, weighted by what each adds and taken over inverse squares, is 73 cm⁻¹.", "The lowest optical vibration's kinetic energy is 50% Se and 43% O, and the highest one's 86% O and 14% Se.", "The structure's symmetry forbids piezoelectricity."]}, "run_times": {"this_property": ["r²SCAN DFPT Γ-point phonons, permittivity and Born charges with their ground state (26 atoms, 24 k-points, further k-points of its own for the field's response): 65 s on 16 vCPUs (AMD EPYC)."]}}